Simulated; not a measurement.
{"series": "added HF, on hydroxylated bixbyite Y₂O₃(111), with 3.1 bridging OH per nm²", "what_changes": "the coverage", "about": "These values are gathered from the members' own records, and the series may have further members that aren't given here. A pair of members is compared in the methods that have both. The methods disagree on it if two put it in opposite orders, each by more than any stated margin, and it's otherwise too close to tell if one is within that margin. Signs are counted likewise. A percentage is null where the mean size is within the margin. Agreement between methods doesn't show that they're right.", "quantities": [{"quantity": "the mean energy of HF(g) → HF(surface, split or whole), in eV", "methods_and_checks": ["r²SCAN+rVV10, on the lowest structures that a search on learned potentials and DFT's relaxations found. A mean or a change counts from the starting surface. RPBE, rev-vdW-DF2 and HSE06 are single points on the r²SCAN+rVV10 structures and lattice, and of those only rev-vdW-DF2 has dispersion. The cell keeps the untreated lattice, so a modified layer can be strained. Energies have no zero-point, thermal or spin–orbit terms, and none is a barrier. These values haven't been checked against measurements."], "members": [{"member": "0.5 per nm², or 1 for each (1×1) cell of the unreconstructed face", "note": "The added atoms lie on the surface, and break none of its back bonds. Still whole: 0 of the 1 HF.", "r²SCAN+rVV10": -2.45, "RPBE": -1.9, "rev-vdW-DF2": -2.22, "HSE06": -2.23}, {"member": "1.0 per nm², or 2 for each (1×1) cell of the unreconstructed face", "note": "Back bonds broken in the cell: 2 (1 of them to the starting surface's bridging OH, NHₓ or F). Added atoms that lie beneath a neighbour, other than H on N, O or a halogen: 0. Still whole: 0 of the 2 HF. New bonds among the surface's own atoms: 2 Y–O.", "r²SCAN+rVV10": -2.43, "RPBE": -1.73, "rev-vdW-DF2": -2.18, "HSE06": -2.14}, {"member": "2.1 per nm², or 4 for each (1×1) cell of the unreconstructed face", "note": "Back bonds broken in the cell: 0. Added atoms that lie beneath a neighbour, other than H on N, O or a halogen: 3. Still whole: 0 of the 4 HF.", "r²SCAN+rVV10": -2.46, "RPBE": -1.61, "rev-vdW-DF2": -2.16, "HSE06": -2.11}, {"member": "3.1 per nm², or 6 for each (1×1) cell of the unreconstructed face", "note": "Back bonds broken in the cell: 1. Added atoms that lie beneath a neighbour, other than H on N, O or a halogen: 3. Still whole: 0 of the 6 HF.", "r²SCAN+rVV10": -2.39, "RPBE": -1.57, "rev-vdW-DF2": -2.1, "HSE06": -2.06}, {"member": "4.1 per nm², or 8 for each (1×1) cell of the unreconstructed face", "note": "Back bonds broken in the cell: 0. Added atoms that lie beneath a neighbour, other than H on N, O or a halogen: 3. Still whole: 0 of the 8 HF.", "r²SCAN+rVV10": -2.34, "RPBE": -1.54, "rev-vdW-DF2": -2.06, "HSE06": -2.02}], "agreement": {"margin": 0.03, "all methods": {"on_each_member's_sign": {"agree": 5, "disagree": 0}, "on_each_pair's_order": {"agree": 6, "disagree": 0, "too_close_to_tell": 4}}, "RPBE against r²SCAN+rVV10": {"on_each_member's_sign": {"agree": 5, "disagree": 0}, "on_each_pair's_order": {"agree": 6, "disagree": 0, "too_close_to_tell": 4}, "mean_difference": 0.744, "mean_absolute_difference_as_percent_of_the_mean_size": 30.8, "mean_absolute_difference_in_changes_between_members_as_percent_of_their_mean_size": 240.0}, "rev-vdW-DF2 against r²SCAN+rVV10": {"on_each_member's_sign": {"agree": 5, "disagree": 0}, "on_each_pair's_order": {"agree": 7, "disagree": 0, "too_close_to_tell": 3}, "mean_difference": 0.27, "mean_absolute_difference_as_percent_of_the_mean_size": 11.2, "mean_absolute_difference_in_changes_between_members_as_percent_of_their_mean_size": 60.0}, "HSE06 against r²SCAN+rVV10": {"on_each_member's_sign": {"agree": 5, "disagree": 0}, "on_each_pair's_order": {"agree": 7, "disagree": 0, "too_close_to_tell": 3}, "mean_difference": 0.302, "mean_absolute_difference_as_percent_of_the_mean_size": 12.5, "mean_absolute_difference_in_changes_between_members_as_percent_of_their_mean_size": 100.0}}}, {"quantity": "the rise of the vacuum level over the slab's inside, in eV", "methods_and_checks": [{"for": ["0.5 per nm², or 1 for each (1×1) cell of the unreconstructed face"], "about": "r²SCAN+rVV10, on the lowest structures that a search on learned potentials and DFT's relaxations found. A mean or a change counts from the starting surface. RPBE, rev-vdW-DF2 and HSE06 are single points on the r²SCAN+rVV10 structures and lattice, and of those only rev-vdW-DF2 has dispersion. The cell keeps the untreated lattice, so a modified layer can be strained. Energies have no zero-point, thermal or spin–orbit terms, and none is a barrier. These values haven't been checked against measurements."}, {"for": ["1.0 per nm², or 2 for each (1×1) cell of the unreconstructed face", "2.1 per nm², or 4 for each (1×1) cell of the unreconstructed face", "3.1 per nm², or 6 for each (1×1) cell of the unreconstructed face", "4.1 per nm², or 8 for each (1×1) cell of the unreconstructed face"], "about": "r²SCAN+rVV10, on the lowest structures that a search on learned potentials and DFT's relaxations found. A mean or a change counts from the starting surface. RPBE, rev-vdW-DF2 and HSE06 are single points on the r²SCAN+rVV10 structures and lattice, and of those only rev-vdW-DF2 has dispersion. The cell keeps the untreated lattice, so a modified layer can be strained. Energies have no zero-point, thermal or spin–orbit terms, and none is a barrier. These values haven't been checked against measurements. A rebuilt layer's shift of levels depends on the structure that its search ended in, which all the methods share. In 76 such layers a second search moved it by a mean 22% (0.24 eV) in r²SCAN+rVV10, and by up to 2 eV, with a change of sign. It moved 78 plain overlayers' shifts by a mean 4%, and seven of those by 0.05 to 0.5 eV."}], "members": [{"member": "0.5 per nm², or 1 for each (1×1) cell of the unreconstructed face", "r²SCAN+rVV10": 0.06, "RPBE": 0.06, "rev-vdW-DF2": 0.05, "HSE06": 0.07}, {"member": "1.0 per nm², or 2 for each (1×1) cell of the unreconstructed face", "r²SCAN+rVV10": -0.12, "RPBE": -0.1, "rev-vdW-DF2": -0.12, "HSE06": -0.12}, {"member": "2.1 per nm², or 4 for each (1×1) cell of the unreconstructed face", "r²SCAN+rVV10": -0.59, "RPBE": -0.54, "rev-vdW-DF2": -0.58, "HSE06": -0.62}, {"member": "3.1 per nm², or 6 for each (1×1) cell of the unreconstructed face", "r²SCAN+rVV10": -0.41, "RPBE": -0.36, "rev-vdW-DF2": -0.4, "HSE06": -0.42}, {"member": "4.1 per nm², or 8 for each (1×1) cell of the unreconstructed face", "r²SCAN+rVV10": -0.15, "RPBE": -0.09, "rev-vdW-DF2": -0.15, "HSE06": -0.15}], "agreement": {"margin": 0.03, "all methods": {"on_each_member's_sign": {"agree": 5, "disagree": 0}, "on_each_pair's_order": {"agree": 9, "disagree": 0, "too_close_to_tell": 1}}, "RPBE against r²SCAN+rVV10": {"on_each_member's_sign": {"agree": 5, "disagree": 0}, "on_each_pair's_order": {"agree": 9, "disagree": 0, "too_close_to_tell": 1}, "mean_difference": 0.036, "mean_absolute_difference_as_percent_of_the_mean_size": 13.5, "mean_absolute_difference_in_changes_between_members_as_percent_of_their_mean_size": 9.4}, "rev-vdW-DF2 against r²SCAN+rVV10": {"on_each_member's_sign": {"agree": 5, "disagree": 0}, "on_each_pair's_order": {"agree": 9, "disagree": 0, "too_close_to_tell": 1}, "mean_difference": 0.002, "mean_absolute_difference_as_percent_of_the_mean_size": 2.3, "mean_absolute_difference_in_changes_between_members_as_percent_of_their_mean_size": 3.1}, "HSE06 against r²SCAN+rVV10": {"on_each_member's_sign": {"agree": 5, "disagree": 0}, "on_each_pair's_order": {"agree": 9, "disagree": 0, "too_close_to_tell": 1}, "mean_difference": -0.006, "mean_absolute_difference_as_percent_of_the_mean_size": 3.8, "mean_absolute_difference_in_changes_between_members_as_percent_of_their_mean_size": 5.7}}}, {"quantity": "the energy to take off H₂O(g), in eV", "methods_and_checks": ["r²SCAN+rVV10. Each value is one local removal from the lowest structure that a search found, with ligands from within 5 Å. What stays behind was only relaxed, so a value is an upper bound, and can jump by several eV between members with the atom that was within reach and how well its hole heals. All the methods share those structures, so their agreement doesn't make such a jump a trend in etching. None has been checked against a measurement. RPBE, rev-vdW-DF2 and HSE06 are single points on the r²SCAN+rVV10 structures and lattice, and of those only rev-vdW-DF2 has dispersion. The cell keeps the untreated lattice, so a modified layer can be strained. Energies have no zero-point, thermal or spin–orbit terms, and none is a barrier."], "members": [{"member": "0.5 per nm², or 1 for each (1×1) cell of the unreconstructed face", "note": "Bonds cut: 2 Y–O and 1 O–H. It had 1 of its 2 ligands, and took 1 from other atoms. With the rest in its lowest known form it would be 1.80 eV in r²SCAN+rVV10.", "r²SCAN+rVV10": 2.21, "RPBE": 1.62, "rev-vdW-DF2": 2.01, "HSE06": 1.95}, {"member": "1.0 per nm², or 2 for each (1×1) cell of the unreconstructed face", "note": "Bonds cut: 2 Y–O and 1 O–H. It had 1 of its 2 ligands, and took 1 from other atoms. With the rest in its lowest known form it would be 1.75 eV in r²SCAN+rVV10.", "r²SCAN+rVV10": 1.96, "RPBE": 1.43, "rev-vdW-DF2": 1.78, "HSE06": 1.69}, {"member": "2.1 per nm², or 4 for each (1×1) cell of the unreconstructed face", "note": "Bonds cut: 3 Y–O and 1 O–H. It had 1 of its 2 ligands, and took 1 from other atoms.", "r²SCAN+rVV10": 1.72, "RPBE": 0.79, "rev-vdW-DF2": 1.44, "HSE06": 1.33}, {"member": "3.1 per nm², or 6 for each (1×1) cell of the unreconstructed face", "note": "Bonds cut: 3 Y–O and 1 O–H. It had 1 of its 2 ligands, and took 1 from other atoms.", "r²SCAN+rVV10": 1.66, "RPBE": 0.71, "rev-vdW-DF2": 1.38, "HSE06": 1.25}, {"member": "4.1 per nm², or 8 for each (1×1) cell of the unreconstructed face", "note": "Bonds cut: 3 Y–O and 1 O–H. It had 1 of its 2 ligands, and took 1 from other atoms.", "r²SCAN+rVV10": 1.49, "RPBE": 0.74, "rev-vdW-DF2": 1.29, "HSE06": 1.22}], "agreement": {"margin": 0.03, "all methods": {"on_each_member's_sign": {"agree": 5, "disagree": 0}, "on_each_pair's_order": {"agree": 9, "disagree": 0, "too_close_to_tell": 1}}, "RPBE against r²SCAN+rVV10": {"on_each_member's_sign": {"agree": 5, "disagree": 0}, "on_each_pair's_order": {"agree": 9, "disagree": 0, "too_close_to_tell": 1}, "mean_difference": -0.75, "mean_absolute_difference_as_percent_of_the_mean_size": 41.5, "mean_absolute_difference_in_changes_between_members_as_percent_of_their_mean_size": 67.8}, "rev-vdW-DF2 against r²SCAN+rVV10": {"on_each_member's_sign": {"agree": 5, "disagree": 0}, "on_each_pair's_order": {"agree": 10, "disagree": 0}, "mean_difference": -0.228, "mean_absolute_difference_as_percent_of_the_mean_size": 12.6, "mean_absolute_difference_in_changes_between_members_as_percent_of_their_mean_size": 16.1}, "HSE06 against r²SCAN+rVV10": {"on_each_member's_sign": {"agree": 5, "disagree": 0}, "on_each_pair's_order": {"agree": 9, "disagree": 0, "too_close_to_tell": 1}, "mean_difference": -0.32, "mean_absolute_difference_as_percent_of_the_mean_size": 17.7, "mean_absolute_difference_in_changes_between_members_as_percent_of_their_mean_size": 24.1}}}, {"quantity": "the energy to take off YF₃(g), in eV", "methods_and_checks": ["r²SCAN+rVV10. Each value is one local removal from the lowest structure that a search found, with ligands from within 5 Å. What stays behind was only relaxed, so a value is an upper bound, and can jump by several eV between members with the atom that was within reach and how well its hole heals. All the methods share those structures, so their agreement doesn't make such a jump a trend in etching. None has been checked against a measurement. RPBE, rev-vdW-DF2 and HSE06 are single points on the r²SCAN+rVV10 structures and lattice, and of those only rev-vdW-DF2 has dispersion. The cell keeps the untreated lattice, so a modified layer can be strained. Energies have no zero-point, thermal or spin–orbit terms, and none is a barrier."], "members": [{"member": "3.1 per nm², or 6 for each (1×1) cell of the unreconstructed face", "note": "Bonds cut: 6 Y–O and 9 Y–F. It had none of its 3 ligands, and took 3 from other atoms.", "r²SCAN+rVV10": 7.48, "RPBE": 4.24, "rev-vdW-DF2": 6.53, "HSE06": 6.1}, {"member": "4.1 per nm², or 8 for each (1×1) cell of the unreconstructed face", "note": "Bonds cut: 6 Y–O and 5 Y–F. It had 1 of its 3 ligands, and took 2 from other atoms.", "r²SCAN+rVV10": 6.54, "RPBE": 3.51, "rev-vdW-DF2": 5.7, "HSE06": 5.28}], "agreement": {"margin": 0.03, "all methods": {"on_each_member's_sign": {"agree": 2, "disagree": 0}, "on_each_pair's_order": {"agree": 1, "disagree": 0}}, "RPBE against r²SCAN+rVV10": {"on_each_member's_sign": {"agree": 2, "disagree": 0}, "on_each_pair's_order": {"agree": 1, "disagree": 0}, "mean_difference": -3.14, "mean_absolute_difference_as_percent_of_the_mean_size": 44.7, "mean_absolute_difference_in_changes_between_members_as_percent_of_their_mean_size": 22.3}, "rev-vdW-DF2 against r²SCAN+rVV10": {"on_each_member's_sign": {"agree": 2, "disagree": 0}, "on_each_pair's_order": {"agree": 1, "disagree": 0}, "mean_difference": -0.895, "mean_absolute_difference_as_percent_of_the_mean_size": 12.8, "mean_absolute_difference_in_changes_between_members_as_percent_of_their_mean_size": 11.7}, "HSE06 against r²SCAN+rVV10": {"on_each_member's_sign": {"agree": 2, "disagree": 0}, "on_each_pair's_order": {"agree": 1, "disagree": 0}, "mean_difference": -1.32, "mean_absolute_difference_as_percent_of_the_mean_size": 18.8, "mean_absolute_difference_in_changes_between_members_as_percent_of_their_mean_size": 12.8}}}]}